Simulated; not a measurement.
{"series": "Wet etching by H₂O₂ with NH₃, as an oxidant, with 3 further water molecules: Si–H, with H or SiH₃ on the centre", "what_changes": "the number of SiH₃ groups on the centre", "about": "These values are gathered from the members' own records, and the series may have further members that aren't given here. A pair of members is compared in the methods that have both. The methods disagree on it if two put it in opposite orders, each by more than any stated margin, and it's otherwise too close to tell if one is within that margin. Signs are counted likewise. A percentage is null where the mean size is within the margin. Agreement between methods doesn't show that they're right.", "quantities": [{"quantity": "the free-energy barrier at 25 °C, in kJ/mol, as the largest rise from the separate reactants, their complex or an intermediate", "methods_and_checks": ["Each cluster is a free molecule, whose name gives the bond that breaks after a dash, or as atoms 1 and 2 of its SMILES, and one step's rate isn't a film's etch rate. The functionals' values are def2-TZVPD single points by PySCF 2.15.1, in SMD water unless another continuum is named, on B3LYP-D4's structures, which a learned potential proposed, and with B3LYP-D4's vibrations. Any CCSD(T) is Psi4 1.11's DLPNO, with MP2's correction to the basis limit and ωB97M-V's solvation. The separate reactants are the cluster alone, and the etchant with its waters, each at 1 mol/L but for water, which is pure. Every method's barrier is along the path whose top is the lowest found by ωB97M-V, though it may start from a minimum beside that path, and every method's highest free energy is on that same path, which needn't be the lowest by the other methods. These calculations missed their check against measurements. ωB97M-V's barriers are 13 kJ/mol (17%) off on average for molecules in water, and order 49 of 53 clearly different pairs rightly, but its differences are about as far off as the measured ones are large. Against films' etch rates it's 27 kJ/mol (30%) off for Si, Ge and their compounds, and 44 (54%) too low for metals' oxides. It orders only 24 of 35 clear pairs of films rightly, and wrongly makes nitride faster than silica in dilute HF, and Ge slower than Si in H₂O₂.", "In our oxidations by peroxides, ωB97M-V is on average 14 kJ/mol (about 12% of the barrier) above CCSD(T) at 100 highest saddles whose O–O is over 1.7 Å, by up to 49, but on average level with it at 292 shorter ones. So a barrier with a long O–O is probably too high, and its choice between two mechanisms with unlike O–O lengths is unreliable.", "The products' complex is the lowest oxidised form that was found, which may lie further steps beyond the last saddle.", "The etchant's parts start together, and the cost of bringing them together from a dilute bath is left out."], "members": [{"member": "SiH₃–H", "note": "Oxidation in several steps. Its zero leaves out the coming together of NH₃ and H₂O₂ from a dilute bath, whose free energy is +3 kJ/mol by ωB97M-V at 1 mol/L, from three waters round each.", "ωB97M-V": 112.0, "PBE0-D3(BJ)": 96.1, "r²SCAN-D4": 65.0, "LC-ωPBE-D3(BJ)": 130.5, "CCSD(T)": 105.8, "ωB97M-V in C-PCM": 114.5}, {"member": "SiH₂(SiH₃)–H", "note": "Oxidation in several steps. Its zero leaves out the coming together of NH₃ and H₂O₂ from a dilute bath, whose free energy is +3 kJ/mol by ωB97M-V at 1 mol/L, from three waters round each.", "ωB97M-V": 112.7, "PBE0-D3(BJ)": 96.3, "r²SCAN-D4": 66.8, "LC-ωPBE-D3(BJ)": 131.8, "CCSD(T)": 104.8, "ωB97M-V in C-PCM": 115.4}, {"member": "SiH(SiH₃)₂–H", "note": "Oxidation in several steps. Its zero leaves out the coming together of NH₃ and H₂O₂ from a dilute bath, whose free energy is +3 kJ/mol by ωB97M-V at 1 mol/L, from three waters round each.", "ωB97M-V": 112.9, "PBE0-D3(BJ)": 96.0, "r²SCAN-D4": 66.1, "LC-ωPBE-D3(BJ)": 132.8, "CCSD(T)": 104.7, "ωB97M-V in C-PCM": 115.4}, {"member": "Si(SiH₃)₃–H", "note": "Oxidation in several steps. Its zero leaves out the coming together of NH₃ and H₂O₂ from a dilute bath, whose free energy is +3 kJ/mol by ωB97M-V at 1 mol/L, from three waters round each.", "ωB97M-V": 128.3, "PBE0-D3(BJ)": 109.4, "r²SCAN-D4": 76.9, "LC-ωPBE-D3(BJ)": 151.4, "ωB97M-V in C-PCM": 129.8}], "agreement": {"margin": 4.0, "all methods": {"on_each_member's_sign": {"agree": 4, "disagree": 0}, "on_each_pair's_order": {"agree": 3, "disagree": 0, "too_close_to_tell": 3}}, "PBE0-D3(BJ) against ωB97M-V": {"on_each_member's_sign": {"agree": 4, "disagree": 0}, "on_each_pair's_order": {"agree": 3, "disagree": 0, "too_close_to_tell": 3}, "mean_difference": -17.0, "mean_absolute_difference_as_percent_of_the_mean_size": 14.6, "mean_absolute_difference_in_changes_between_members_as_percent_of_their_mean_size": 19.3}, "r²SCAN-D4 against ωB97M-V": {"on_each_member's_sign": {"agree": 4, "disagree": 0}, "on_each_pair's_order": {"agree": 3, "disagree": 0, "too_close_to_tell": 3}, "mean_difference": -47.8, "mean_absolute_difference_as_percent_of_the_mean_size": 41.0, "mean_absolute_difference_in_changes_between_members_as_percent_of_their_mean_size": 34.0}, "LC-ωPBE-D3(BJ) against ωB97M-V": {"on_each_member's_sign": {"agree": 4, "disagree": 0}, "on_each_pair's_order": {"agree": 3, "disagree": 0, "too_close_to_tell": 3}, "mean_difference": 20.2, "mean_absolute_difference_as_percent_of_the_mean_size": 17.3, "mean_absolute_difference_in_changes_between_members_as_percent_of_their_mean_size": 29.7}, "ωB97M-V in C-PCM against ωB97M-V": {"on_each_member's_sign": {"agree": 4, "disagree": 0}, "on_each_pair's_order": {"agree": 3, "disagree": 0, "too_close_to_tell": 3}, "mean_difference": 2.3, "mean_absolute_difference_as_percent_of_the_mean_size": 2.0, "mean_absolute_difference_in_changes_between_members_as_percent_of_their_mean_size": 7.3}, "CCSD(T) against ωB97M-V": {"on_each_member's_sign": {"agree": 3, "disagree": 0}, "on_each_pair's_order": {"agree": 0, "disagree": 0, "too_close_to_tell": 3}, "mean_difference": -7.43, "mean_absolute_difference_as_percent_of_the_mean_size": 6.6, "mean_absolute_difference_in_changes_between_members_as_percent_of_their_mean_size": null}}}, {"quantity": "the path's highest free energy above the separate reactants at 25 °C, in kJ/mol", "methods_and_checks": ["Each cluster is a free molecule, whose name gives the bond that breaks after a dash, or as atoms 1 and 2 of its SMILES, and one step's rate isn't a film's etch rate. The functionals' values are def2-TZVPD single points by PySCF 2.15.1, in SMD water unless another continuum is named, on B3LYP-D4's structures, which a learned potential proposed, and with B3LYP-D4's vibrations. Any CCSD(T) is Psi4 1.11's DLPNO, with MP2's correction to the basis limit and ωB97M-V's solvation. The separate reactants are the cluster alone, and the etchant with its waters, each at 1 mol/L but for water, which is pure. Every method's barrier is along the path whose top is the lowest found by ωB97M-V, though it may start from a minimum beside that path, and every method's highest free energy is on that same path, which needn't be the lowest by the other methods. These calculations missed their check against measurements. ωB97M-V's barriers are 13 kJ/mol (17%) off on average for molecules in water, and order 49 of 53 clearly different pairs rightly, but its differences are about as far off as the measured ones are large. Against films' etch rates it's 27 kJ/mol (30%) off for Si, Ge and their compounds, and 44 (54%) too low for metals' oxides. It orders only 24 of 35 clear pairs of films rightly, and wrongly makes nitride faster than silica in dilute HF, and Ge slower than Si in H₂O₂.", "In our oxidations by peroxides, ωB97M-V is on average 14 kJ/mol (about 12% of the barrier) above CCSD(T) at 100 highest saddles whose O–O is over 1.7 Å, by up to 49, but on average level with it at 292 shorter ones. So a barrier with a long O–O is probably too high, and its choice between two mechanisms with unlike O–O lengths is unreliable.", "The products' complex is the lowest oxidised form that was found, which may lie further steps beyond the last saddle.", "The etchant's parts start together, and the cost of bringing them together from a dilute bath is left out."], "members": [{"member": "SiH₃–H", "ωB97M-V": 112.0, "PBE0-D3(BJ)": 96.1, "r²SCAN-D4": 65.0, "LC-ωPBE-D3(BJ)": 130.5, "CCSD(T)": 105.8, "ωB97M-V in C-PCM": 114.5}, {"member": "SiH₂(SiH₃)–H", "ωB97M-V": 112.7, "PBE0-D3(BJ)": 96.3, "r²SCAN-D4": 66.8, "LC-ωPBE-D3(BJ)": 131.8, "CCSD(T)": 104.8, "ωB97M-V in C-PCM": 115.4}, {"member": "SiH(SiH₃)₂–H", "ωB97M-V": 112.9, "PBE0-D3(BJ)": 96.0, "r²SCAN-D4": 66.1, "LC-ωPBE-D3(BJ)": 132.8, "CCSD(T)": 104.7, "ωB97M-V in C-PCM": 115.4}, {"member": "Si(SiH₃)₃–H", "ωB97M-V": 128.3, "PBE0-D3(BJ)": 109.4, "r²SCAN-D4": 76.9, "LC-ωPBE-D3(BJ)": 151.4, "ωB97M-V in C-PCM": 129.8}], "agreement": {"margin": 4.0, "all methods": {"on_each_member's_sign": {"agree": 4, "disagree": 0}, "on_each_pair's_order": {"agree": 3, "disagree": 0, "too_close_to_tell": 3}}, "PBE0-D3(BJ) against ωB97M-V": {"on_each_member's_sign": {"agree": 4, "disagree": 0}, "on_each_pair's_order": {"agree": 3, "disagree": 0, "too_close_to_tell": 3}, "mean_difference": -17.0, "mean_absolute_difference_as_percent_of_the_mean_size": 14.6, "mean_absolute_difference_in_changes_between_members_as_percent_of_their_mean_size": 19.3}, "r²SCAN-D4 against ωB97M-V": {"on_each_member's_sign": {"agree": 4, "disagree": 0}, "on_each_pair's_order": {"agree": 3, "disagree": 0, "too_close_to_tell": 3}, "mean_difference": -47.8, "mean_absolute_difference_as_percent_of_the_mean_size": 41.0, "mean_absolute_difference_in_changes_between_members_as_percent_of_their_mean_size": 34.0}, "LC-ωPBE-D3(BJ) against ωB97M-V": {"on_each_member's_sign": {"agree": 4, "disagree": 0}, "on_each_pair's_order": {"agree": 3, "disagree": 0, "too_close_to_tell": 3}, "mean_difference": 20.2, "mean_absolute_difference_as_percent_of_the_mean_size": 17.3, "mean_absolute_difference_in_changes_between_members_as_percent_of_their_mean_size": 29.7}, "ωB97M-V in C-PCM against ωB97M-V": {"on_each_member's_sign": {"agree": 4, "disagree": 0}, "on_each_pair's_order": {"agree": 3, "disagree": 0, "too_close_to_tell": 3}, "mean_difference": 2.3, "mean_absolute_difference_as_percent_of_the_mean_size": 2.0, "mean_absolute_difference_in_changes_between_members_as_percent_of_their_mean_size": 7.3}, "CCSD(T) against ωB97M-V": {"on_each_member's_sign": {"agree": 3, "disagree": 0}, "on_each_pair's_order": {"agree": 0, "disagree": 0, "too_close_to_tell": 3}, "mean_difference": -7.43, "mean_absolute_difference_as_percent_of_the_mean_size": 6.6, "mean_absolute_difference_in_changes_between_members_as_percent_of_their_mean_size": null}}}]}